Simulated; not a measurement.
{"series": "Thermal ALD on RhAl(110) from Rh(Me-amd)(CO)2", "what_changes": "the co-reactant", "about": "These values are gathered from the members' own records, and the series may have further members that aren't given here. A pair of members is compared in the methods that have both. The methods disagree on it if two put it in opposite orders, each by more than any stated margin, and it's otherwise too close to tell if one is within that margin. Signs are counted likewise. A percentage is null where the mean size is within the margin. Agreement between methods doesn't show that they're right.", "quantities": [{"quantity": "the lowest temperature at which the film grows, limited or not, in K", "methods_and_checks": ["Our own mean-field simulations of thermal ALD on one face of the film, every 25 °C from 50 to 650 °C, with rate constants from plane-wave DFT: rev-vdW-DF2's structures and vibrations, and each functional's single points. Doses are 10 Pa of the precursor for 2 s and 100 Pa of each co-reactant for 10 s. optB88-vdW is close kin to rev-vdW-DF2, and RPBE has no dispersion, which can give a molecule a false barrier to landing. The model has only the film's own surface and buries free carbon only where a quantity says so, so it can miss the decomposition that ends a real window. It assumes that by-products never return, so that an uphill cycle can run, that a dose of Si or B limits itself, and that just one layer of a compound film can react in a cycle, and mixes freely. It also assumes that H and a co-reactant's own species don't crowd the precursor's, though in DFT's layers they do. Many windows rest on that, so a note gives rev-vdW-DF2's value with shared crowding where it differs. Each cycle has its own list of steps, whose choice can change a carbon-bearing precursor's growth hundreds of times, and decide whether there is any. A full layer can jam, since a step's products need their whole size in it, which can give a false lack of growth. Growth can be very sensitive to those sizes: making one residue 7% smaller cut one cycle's a hundredfold, and giving fragments that differ only in H their own sizes, in place of one, moved some onsets by over 200 K, in several functionals alike. Growth counts as the film's where it's near its composition, the precursor doesn't go on depositing with its residues, and no one foreign solid stays favoured, with over one atom a nm² of its foreign elements on the face, through all the doses (in unlimited growth, the precursor's) of the last cycle, or of most of the last ones where they swing. One usually is after some dose, so a real film may be impure. Growth doesn't count as self-limited where a longer dose of the precursor, or of a co-reactant with Al or Zn, was found to raise the deposit steeply, to several layers. All four functionals put every checked deposition from a halide, a carbonyl or RuO4 too far uphill, by about half of its enthalpy's mean size, so a lack of growth, or etching, may be false even where they agree. This model missed our pass mark against published processes (70% of each outcome right, and temperatures within 50 K, better than guessing their median and 75% in order). So did an earlier version, whose cases guided its changes. It ran at its own doses, on flat faces, and is fitted to no case, but wasn't built blind to any. Growth counted, self-limited or not, at any temperature that the paper tried, unless one foreign solid stayed favoured. The figures are rev-vdW-DF2's. Its new cases are too few for a pass. Of 6 processes that grew the metal, it grew it in 3, but all of those are just old cases with one more dose. In 6 that grew an oxide or a nitride, it grew no metal, but nothing else either. For 7 precursors, its temperatures of decomposition were a mean 219 K from the published ones (42% of the absolute temperature; +162 K with its sign), or 120 K (23%; +40 K) if their carbon can become graphite, against 85 K for guessing their median. Many of the published ones are only upper bounds, and one is disputed. On the old cases, which are no test of the changes, it grew the metal in 19 of the 24 that did (RPBE in 4, and rev-vdW-DF2 in 2 if every adsorbate crowds every other), and wrongly in 3 of the 11 that didn't. It was off by 78 K (16%; +58 K) in 18 lowest reported temperatures of growth, against 47 K for guessing, and by 267 K (50%; +255 K) in 8 of decomposition, or 126 K (24%; +37 K) with graphite, against 86 K. Temperatures outside 50 to 650 °C count as those ends, and without graphite 9 of the 15 precursors didn't decompose below 650 °C. Most of the processes that grew the metal burn the ligands of Ru, Rh or Ir, and none confirms the model's growth from a chloride, or of a silicide or an aluminide. The model also missed our pass mark on published processes for Co, Cu, Ni, Pt, W and four nitrides, with no silicide or aluminide among them. They were listed beforehand, but the model was then changed after runs on closely related cycles, and a few weren't calculated. In rev-vdW-DF2 it grew the metal in 13 of 15 that did (7 if every adsorbate crowds every other, and 4 in RPBE), though two of those were only a Cu precursor's own decomposition. The count stayed at 13 until more of nitrogen's steps were added, which made it 14, but that came after these results had been seen, so the gain is no test. It grew the metal in just 2 of 12 more that had been set aside as poorer tests. It grew a conducting nitride in 2 of 10 that did, and only from 450 °C. Of 28 that gave an oxide, another nitride or nothing, it wrongly grew the conductor in 11 (4 with that crowding), and nothing in 14. With O₂ or O₃ as the only co-reactant, all 12 processes of Co, Cu, Ni and W really gave oxides, but it gave the metal in 7. It was off by a mean 122 K (23% of the absolute temperature; +89 K with its sign) in 11 lowest reported temperatures of growth, most of all on the nitrides, against 79 K for guessing their median. In 11 temperatures of decomposition, many only bounds and none on Cu or Ni, it was off by 264 K (51%; +264 K), or 135 K (26%; +84 K) with graphite, against 66 K. Those figures count as 650 °C the 2 that didn't grow below that, and the 7 that didn't decompose (1 with graphite)."], "members": [{"member": "Al(C2H5)3", "note": "None up to 923 K in rev-vdW-DF2, r²SCAN+rVV10, optB88-vdW and RPBE. The cycles already deposit from 723 K in rev-vdW-DF2 (solid C), 773 K in r²SCAN+rVV10 (solid C) and 648 K in optB88-vdW (solid C), and only the favouring of that solid keeps this from counting. How much of it would form wasn't calculated. Any metal from the precursor by itself grows at this compound face's rates, though it would soon cover the face, so such growth may be false. As the precursor lands, a ligand already lets go of much of its hold on the metal, so its binding includes that, and its first barriers aren't those of the whole molecule. Whether a search finds such a form is partly chance, and can make similar precursors' binding differ by over 2 eV. The precursor's carbon has no sink in the model's main runs, so any that stays shuts the face, and limits the growth by assumption. A lack of deposition by the precursor alone, or a window's upper end, is therefore no sign that it's stable. In the other limit, if its carbon can also become graphite with no barrier, which may be too easy, the precursor alone first goes on depositing at 100 °C in rev-vdW-DF2. Only bare C atoms and chains become graphite, so any other fragments can jam the face, and delay that by over 100 K. At 350 to 375 °C in optB88-vdW the cycles don't settle, but swing, and their mean is given. Such swings need the model's uniform layer, and may not be real."}, {"member": "Al(CH3)2Cl and then H2", "note": "None up to 923 K in optB88-vdW. With shared crowding, none. The cycles already deposit from 373 K in rev-vdW-DF2 (solid Al2O3), 398 K in r²SCAN+rVV10 (solid C) and 348 K in optB88-vdW (solid C), and only the favouring of that solid keeps this from counting. How much of it would form wasn't calculated. Any metal from the precursor by itself grows at this compound face's rates, though it would soon cover the face, so such growth may be false. As the precursor lands, a ligand already lets go of much of its hold on the metal, so its binding includes that, and its first barriers aren't those of the whole molecule. Whether a search finds such a form is partly chance, and can make similar precursors' binding differ by over 2 eV. The precursor's carbon has no sink in the model's main runs, so any that stays shuts the face, and limits the growth by assumption. A lack of deposition by the precursor alone, or a window's upper end, is therefore no sign that it's stable. In the other limit, if its carbon can also become graphite with no barrier, which may be too easy, the precursor alone first goes on depositing at 100 °C in rev-vdW-DF2. Only bare C atoms and chains become graphite, so any other fragments can jam the face, and delay that by over 100 K. Growth counts as self-limited at 100 °C in rev-vdW-DF2, though it's unlimited at a lower temperature. Only thresholds tell the two apart, so it may still rise in step with the dose. At 75 °C in rev-vdW-DF2 the cycles don't settle, but swing, and their mean is given. Such swings need the model's uniform layer, and may not be real.", "rev-vdW-DF2": 473.0, "r²SCAN+rVV10": 423.0, "RPBE": 723.0}, {"member": "Al(CH3)3", "note": "None up to 923 K in rev-vdW-DF2, r²SCAN+rVV10, optB88-vdW and RPBE. The cycles already deposit from 723 K in rev-vdW-DF2 (solid C), 798 K in r²SCAN+rVV10 (solid C) and 698 K in optB88-vdW (solid C), and only the favouring of that solid keeps this from counting. How much of it would form wasn't calculated. Any metal from the precursor by itself grows at this compound face's rates, though it would soon cover the face, so such growth may be false. As the precursor lands, a ligand already lets go of much of its hold on the metal, so its binding includes that, and its first barriers aren't those of the whole molecule. Whether a search finds such a form is partly chance, and can make similar precursors' binding differ by over 2 eV. The precursor's carbon has no sink in the model's main runs, so any that stays shuts the face, and limits the growth by assumption. A lack of deposition by the precursor alone, or a window's upper end, is therefore no sign that it's stable. In the other limit, if its carbon can also become graphite with no barrier, which may be too easy, the precursor alone first goes on depositing at 100 °C in rev-vdW-DF2. Only bare C atoms and chains become graphite, so any other fragments can jam the face, and delay that by over 100 K."}, {"member": "Al(CH3)3 and then H2", "note": "None up to 923 K in rev-vdW-DF2, r²SCAN+rVV10, optB88-vdW and RPBE. The cycles already deposit from 723 K in rev-vdW-DF2 (solid C), 798 K in r²SCAN+rVV10 (solid C) and 698 K in optB88-vdW (solid C), and only the favouring of that solid keeps this from counting. How much of it would form wasn't calculated. Any metal from the precursor by itself grows at this compound face's rates, though it would soon cover the face, so such growth may be false. As the precursor lands, a ligand already lets go of much of its hold on the metal, so its binding includes that, and its first barriers aren't those of the whole molecule. Whether a search finds such a form is partly chance, and can make similar precursors' binding differ by over 2 eV. The precursor's carbon has no sink in the model's main runs, so any that stays shuts the face, and limits the growth by assumption. A lack of deposition by the precursor alone, or a window's upper end, is therefore no sign that it's stable. In the other limit, if its carbon can also become graphite with no barrier, which may be too easy, the precursor alone first goes on depositing at 100 °C in rev-vdW-DF2. Only bare C atoms and chains become graphite, so any other fragments can jam the face, and delay that by over 100 K."}, {"member": "Al(CH3CH(CH2)CH3)3", "note": "None up to 923 K in rev-vdW-DF2, r²SCAN+rVV10, optB88-vdW and RPBE. The cycles already deposit from 773 K in r²SCAN+rVV10 (solid C), and only the favouring of that solid keeps this from counting. How much of it would form wasn't calculated. Any metal from the precursor by itself grows at this compound face's rates, though it would soon cover the face, so such growth may be false. As the precursor lands, a ligand already lets go of much of its hold on the metal, so its binding includes that, and its first barriers aren't those of the whole molecule. Whether a search finds such a form is partly chance, and can make similar precursors' binding differ by over 2 eV. The precursor's carbon has no sink in the model's main runs, so any that stays shuts the face, and limits the growth by assumption. A lack of deposition by the precursor alone, or a window's upper end, is therefore no sign that it's stable. In the other limit, if its carbon can also become graphite with no barrier, which may be too easy, the precursor alone first goes on depositing at 100 °C in rev-vdW-DF2. Only bare C atoms and chains become graphite, so any other fragments can jam the face, and delay that by over 100 K."}, {"member": "Al(N(CH3)2)3 and then H2", "note": "None up to 923 K in rev-vdW-DF2, r²SCAN+rVV10, optB88-vdW and RPBE. The cycles already deposit from 673 K in rev-vdW-DF2 (solid C), 748 K in r²SCAN+rVV10 (solid C) and 648 K in optB88-vdW (solid C), and only the favouring of that solid keeps this from counting. How much of it would form wasn't calculated. Any metal from the precursor by itself grows at this compound face's rates, though it would soon cover the face, so such growth may be false. As the precursor lands, a ligand already lets go of much of its hold on the metal, so its binding includes that, and its first barriers aren't those of the whole molecule. Whether a search finds such a form is partly chance, and can make similar precursors' binding differ by over 2 eV. The precursor's carbon has no sink in the model's main runs, so any that stays shuts the face, and limits the growth by assumption. A lack of deposition by the precursor alone, or a window's upper end, is therefore no sign that it's stable. In the other limit, if its carbon can also become graphite with no barrier, which may be too easy, the precursor alone first goes on depositing at 100 °C in rev-vdW-DF2. Only bare C atoms and chains become graphite, so any other fragments can jam the face, and delay that by over 100 K. "}, {"member": "AlCl3 and then H2", "note": "None up to 923 K in rev-vdW-DF2, r²SCAN+rVV10, optB88-vdW and RPBE. Any metal from the precursor by itself grows at this compound face's rates, though it would soon cover the face, so such growth may be false. As the precursor lands, a ligand already lets go of much of its hold on the metal, so its binding includes that, and its first barriers aren't those of the whole molecule. Whether a search finds such a form is partly chance, and can make similar precursors' binding differ by over 2 eV. The precursor's carbon has no sink in the model's main runs, so any that stays shuts the face, and limits the growth by assumption. A lack of deposition by the precursor alone, or a window's upper end, is therefore no sign that it's stable. In the other limit, if its carbon can also become graphite with no barrier, which may be too easy, the precursor alone first goes on depositing at 100 °C in rev-vdW-DF2. Only bare C atoms and chains become graphite, so any other fragments can jam the face, and delay that by over 100 K."}, {"member": "AlH(CH3)2", "note": "None up to 923 K in rev-vdW-DF2, r²SCAN+rVV10, optB88-vdW and RPBE. The cycles already deposit from 723 K in rev-vdW-DF2 (solid C) and 698 K in optB88-vdW (solid C), and only the favouring of that solid keeps this from counting. How much of it would form wasn't calculated. Any metal from the precursor by itself grows at this compound face's rates, though it would soon cover the face, so such growth may be false. As the precursor lands, a ligand already lets go of much of its hold on the metal, so its binding includes that, and its first barriers aren't those of the whole molecule. Whether a search finds such a form is partly chance, and can make similar precursors' binding differ by over 2 eV. The precursor's carbon has no sink in the model's main runs, so any that stays shuts the face, and limits the growth by assumption. A lack of deposition by the precursor alone, or a window's upper end, is therefore no sign that it's stable. In the other limit, if its carbon can also become graphite with no barrier, which may be too easy, the precursor alone first goes on depositing at 100 °C in rev-vdW-DF2. Only bare C atoms and chains become graphite, so any other fragments can jam the face, and delay that by over 100 K."}, {"member": "AlH3(N(CH3)3)", "note": "None up to 923 K in rev-vdW-DF2, r²SCAN+rVV10, optB88-vdW and RPBE. The cycles already deposit from 598 K in r²SCAN+rVV10 (solid C), and only the favouring of that solid keeps this from counting. How much of it would form wasn't calculated. Any metal from the precursor by itself grows at this compound face's rates, though it would soon cover the face, so such growth may be false. As the precursor lands, a ligand already lets go of much of its hold on the metal, so its binding includes that, and its first barriers aren't those of the whole molecule. Whether a search finds such a form is partly chance, and can make similar precursors' binding differ by over 2 eV. The precursor's carbon has no sink in the model's main runs, so any that stays shuts the face, and limits the growth by assumption. A lack of deposition by the precursor alone, or a window's upper end, is therefore no sign that it's stable. In the other limit, if its carbon can also become graphite with no barrier, which may be too easy, the precursor alone first goes on depositing at 100 °C in rev-vdW-DF2. Only bare C atoms and chains become graphite, so any other fragments can jam the face, and delay that by over 100 K."}, {"member": "AlI3 and then H2", "note": "None up to 923 K in rev-vdW-DF2, r²SCAN+rVV10 and optB88-vdW. The cycles already deposit from 723 K in rev-vdW-DF2 (solid C), 798 K in r²SCAN+rVV10 (solid C) and 673 K in optB88-vdW (solid C), and only the favouring of that solid keeps this from counting. How much of it would form wasn't calculated. Any metal from the precursor by itself grows at this compound face's rates, though it would soon cover the face, so such growth may be false. As the precursor lands, a ligand already lets go of much of its hold on the metal, so its binding includes that, and its first barriers aren't those of the whole molecule. Whether a search finds such a form is partly chance, and can make similar precursors' binding differ by over 2 eV. The precursor's carbon has no sink in the model's main runs, so any that stays shuts the face, and limits the growth by assumption. A lack of deposition by the precursor alone, or a window's upper end, is therefore no sign that it's stable. In the other limit, if its carbon can also become graphite with no barrier, which may be too easy, the precursor alone first goes on depositing at 100 °C in rev-vdW-DF2. Only bare C atoms and chains become graphite, so any other fragments can jam the face, and delay that by over 100 K.", "RPBE": 748.0}]}, {"quantity": "the width of the film's window of self-limited growth up to 400 °C, in K (25 for each temperature in it)", "methods_and_checks": ["Our own mean-field simulations of thermal ALD on one face of the film, every 25 °C from 50 to 650 °C, with rate constants from plane-wave DFT: rev-vdW-DF2's structures and vibrations, and each functional's single points. Doses are 10 Pa of the precursor for 2 s and 100 Pa of each co-reactant for 10 s. optB88-vdW is close kin to rev-vdW-DF2, and RPBE has no dispersion, which can give a molecule a false barrier to landing. The model has only the film's own surface and buries free carbon only where a quantity says so, so it can miss the decomposition that ends a real window. It assumes that by-products never return, so that an uphill cycle can run, that a dose of Si or B limits itself, and that just one layer of a compound film can react in a cycle, and mixes freely. It also assumes that H and a co-reactant's own species don't crowd the precursor's, though in DFT's layers they do. Many windows rest on that, so a note gives rev-vdW-DF2's value with shared crowding where it differs. Each cycle has its own list of steps, whose choice can change a carbon-bearing precursor's growth hundreds of times, and decide whether there is any. A full layer can jam, since a step's products need their whole size in it, which can give a false lack of growth. Growth can be very sensitive to those sizes: making one residue 7% smaller cut one cycle's a hundredfold, and giving fragments that differ only in H their own sizes, in place of one, moved some onsets by over 200 K, in several functionals alike. Growth counts as the film's where it's near its composition, the precursor doesn't go on depositing with its residues, and no one foreign solid stays favoured, with over one atom a nm² of its foreign elements on the face, through all the doses (in unlimited growth, the precursor's) of the last cycle, or of most of the last ones where they swing. One usually is after some dose, so a real film may be impure. Growth doesn't count as self-limited where a longer dose of the precursor, or of a co-reactant with Al or Zn, was found to raise the deposit steeply, to several layers. All four functionals put every checked deposition from a halide, a carbonyl or RuO4 too far uphill, by about half of its enthalpy's mean size, so a lack of growth, or etching, may be false even where they agree. This model missed our pass mark against published processes (70% of each outcome right, and temperatures within 50 K, better than guessing their median and 75% in order). So did an earlier version, whose cases guided its changes. It ran at its own doses, on flat faces, and is fitted to no case, but wasn't built blind to any. Growth counted, self-limited or not, at any temperature that the paper tried, unless one foreign solid stayed favoured. The figures are rev-vdW-DF2's. Its new cases are too few for a pass. Of 6 processes that grew the metal, it grew it in 3, but all of those are just old cases with one more dose. In 6 that grew an oxide or a nitride, it grew no metal, but nothing else either. For 7 precursors, its temperatures of decomposition were a mean 219 K from the published ones (42% of the absolute temperature; +162 K with its sign), or 120 K (23%; +40 K) if their carbon can become graphite, against 85 K for guessing their median. Many of the published ones are only upper bounds, and one is disputed. On the old cases, which are no test of the changes, it grew the metal in 19 of the 24 that did (RPBE in 4, and rev-vdW-DF2 in 2 if every adsorbate crowds every other), and wrongly in 3 of the 11 that didn't. It was off by 78 K (16%; +58 K) in 18 lowest reported temperatures of growth, against 47 K for guessing, and by 267 K (50%; +255 K) in 8 of decomposition, or 126 K (24%; +37 K) with graphite, against 86 K. Temperatures outside 50 to 650 °C count as those ends, and without graphite 9 of the 15 precursors didn't decompose below 650 °C. Most of the processes that grew the metal burn the ligands of Ru, Rh or Ir, and none confirms the model's growth from a chloride, or of a silicide or an aluminide. The model also missed our pass mark on published processes for Co, Cu, Ni, Pt, W and four nitrides, with no silicide or aluminide among them. They were listed beforehand, but the model was then changed after runs on closely related cycles, and a few weren't calculated. In rev-vdW-DF2 it grew the metal in 13 of 15 that did (7 if every adsorbate crowds every other, and 4 in RPBE), though two of those were only a Cu precursor's own decomposition. The count stayed at 13 until more of nitrogen's steps were added, which made it 14, but that came after these results had been seen, so the gain is no test. It grew the metal in just 2 of 12 more that had been set aside as poorer tests. It grew a conducting nitride in 2 of 10 that did, and only from 450 °C. Of 28 that gave an oxide, another nitride or nothing, it wrongly grew the conductor in 11 (4 with that crowding), and nothing in 14. With O₂ or O₃ as the only co-reactant, all 12 processes of Co, Cu, Ni and W really gave oxides, but it gave the metal in 7. It was off by a mean 122 K (23% of the absolute temperature; +89 K with its sign) in 11 lowest reported temperatures of growth, most of all on the nitrides, against 79 K for guessing their median. In 11 temperatures of decomposition, many only bounds and none on Cu or Ni, it was off by 264 K (51%; +264 K), or 135 K (26%; +84 K) with graphite, against 66 K. Those figures count as 650 °C the 2 that didn't grow below that, and the 7 that didn't decompose (1 with graphite)."], "members": [{"member": "Al(C2H5)3", "note": "Any metal from the precursor by itself grows at this compound face's rates, though it would soon cover the face, so such growth may be false. As the precursor lands, a ligand already lets go of much of its hold on the metal, so its binding includes that, and its first barriers aren't those of the whole molecule. Whether a search finds such a form is partly chance, and can make similar precursors' binding differ by over 2 eV. The precursor's carbon has no sink in the model's main runs, so any that stays shuts the face, and limits the growth by assumption. A lack of deposition by the precursor alone, or a window's upper end, is therefore no sign that it's stable. In the other limit, if its carbon can also become graphite with no barrier, which may be too easy, the precursor alone first goes on depositing at 100 °C in rev-vdW-DF2. Only bare C atoms and chains become graphite, so any other fragments can jam the face, and delay that by over 100 K. At 350 to 375 °C in optB88-vdW the cycles don't settle, but swing, and their mean is given. Such swings need the model's uniform layer, and may not be real.", "rev-vdW-DF2": 0.0, "r²SCAN+rVV10": 0.0, "optB88-vdW": 0.0, "RPBE": 0.0}, {"member": "Al(CH3)2Cl and then H2", "note": "Any metal from the precursor by itself grows at this compound face's rates, though it would soon cover the face, so such growth may be false. As the precursor lands, a ligand already lets go of much of its hold on the metal, so its binding includes that, and its first barriers aren't those of the whole molecule. Whether a search finds such a form is partly chance, and can make similar precursors' binding differ by over 2 eV. The precursor's carbon has no sink in the model's main runs, so any that stays shuts the face, and limits the growth by assumption. A lack of deposition by the precursor alone, or a window's upper end, is therefore no sign that it's stable. In the other limit, if its carbon can also become graphite with no barrier, which may be too easy, the precursor alone first goes on depositing at 100 °C in rev-vdW-DF2. Only bare C atoms and chains become graphite, so any other fragments can jam the face, and delay that by over 100 K. Growth counts as self-limited at 100 °C in rev-vdW-DF2, though it's unlimited at a lower temperature. Only thresholds tell the two apart, so it may still rise in step with the dose. At 75 °C in rev-vdW-DF2 the cycles don't settle, but swing, and their mean is given. Such swings need the model's uniform layer, and may not be real.", "rev-vdW-DF2": 0.0, "r²SCAN+rVV10": 0.0, "optB88-vdW": 0.0, "RPBE": 0.0}, {"member": "Al(CH3)3", "note": "Any metal from the precursor by itself grows at this compound face's rates, though it would soon cover the face, so such growth may be false. As the precursor lands, a ligand already lets go of much of its hold on the metal, so its binding includes that, and its first barriers aren't those of the whole molecule. Whether a search finds such a form is partly chance, and can make similar precursors' binding differ by over 2 eV. The precursor's carbon has no sink in the model's main runs, so any that stays shuts the face, and limits the growth by assumption. A lack of deposition by the precursor alone, or a window's upper end, is therefore no sign that it's stable. In the other limit, if its carbon can also become graphite with no barrier, which may be too easy, the precursor alone first goes on depositing at 100 °C in rev-vdW-DF2. Only bare C atoms and chains become graphite, so any other fragments can jam the face, and delay that by over 100 K.", "rev-vdW-DF2": 0.0, "r²SCAN+rVV10": 0.0, "optB88-vdW": 0.0, "RPBE": 0.0}, {"member": "Al(CH3)3 and then H2", "note": "Any metal from the precursor by itself grows at this compound face's rates, though it would soon cover the face, so such growth may be false. As the precursor lands, a ligand already lets go of much of its hold on the metal, so its binding includes that, and its first barriers aren't those of the whole molecule. Whether a search finds such a form is partly chance, and can make similar precursors' binding differ by over 2 eV. The precursor's carbon has no sink in the model's main runs, so any that stays shuts the face, and limits the growth by assumption. A lack of deposition by the precursor alone, or a window's upper end, is therefore no sign that it's stable. In the other limit, if its carbon can also become graphite with no barrier, which may be too easy, the precursor alone first goes on depositing at 100 °C in rev-vdW-DF2. Only bare C atoms and chains become graphite, so any other fragments can jam the face, and delay that by over 100 K.", "rev-vdW-DF2": 0.0, "r²SCAN+rVV10": 0.0, "optB88-vdW": 0.0, "RPBE": 0.0}, {"member": "Al(CH3CH(CH2)CH3)3", "note": "Any metal from the precursor by itself grows at this compound face's rates, though it would soon cover the face, so such growth may be false. As the precursor lands, a ligand already lets go of much of its hold on the metal, so its binding includes that, and its first barriers aren't those of the whole molecule. Whether a search finds such a form is partly chance, and can make similar precursors' binding differ by over 2 eV. The precursor's carbon has no sink in the model's main runs, so any that stays shuts the face, and limits the growth by assumption. A lack of deposition by the precursor alone, or a window's upper end, is therefore no sign that it's stable. In the other limit, if its carbon can also become graphite with no barrier, which may be too easy, the precursor alone first goes on depositing at 100 °C in rev-vdW-DF2. Only bare C atoms and chains become graphite, so any other fragments can jam the face, and delay that by over 100 K.", "rev-vdW-DF2": 0.0, "r²SCAN+rVV10": 0.0, "optB88-vdW": 0.0, "RPBE": 0.0}, {"member": "Al(N(CH3)2)3 and then H2", "note": "Any metal from the precursor by itself grows at this compound face's rates, though it would soon cover the face, so such growth may be false. As the precursor lands, a ligand already lets go of much of its hold on the metal, so its binding includes that, and its first barriers aren't those of the whole molecule. Whether a search finds such a form is partly chance, and can make similar precursors' binding differ by over 2 eV. The precursor's carbon has no sink in the model's main runs, so any that stays shuts the face, and limits the growth by assumption. A lack of deposition by the precursor alone, or a window's upper end, is therefore no sign that it's stable. In the other limit, if its carbon can also become graphite with no barrier, which may be too easy, the precursor alone first goes on depositing at 100 °C in rev-vdW-DF2. Only bare C atoms and chains become graphite, so any other fragments can jam the face, and delay that by over 100 K. ", "rev-vdW-DF2": 0.0, "r²SCAN+rVV10": 0.0, "optB88-vdW": 0.0, "RPBE": 0.0}, {"member": "AlCl3 and then H2", "note": "Any metal from the precursor by itself grows at this compound face's rates, though it would soon cover the face, so such growth may be false. As the precursor lands, a ligand already lets go of much of its hold on the metal, so its binding includes that, and its first barriers aren't those of the whole molecule. Whether a search finds such a form is partly chance, and can make similar precursors' binding differ by over 2 eV. The precursor's carbon has no sink in the model's main runs, so any that stays shuts the face, and limits the growth by assumption. A lack of deposition by the precursor alone, or a window's upper end, is therefore no sign that it's stable. In the other limit, if its carbon can also become graphite with no barrier, which may be too easy, the precursor alone first goes on depositing at 100 °C in rev-vdW-DF2. Only bare C atoms and chains become graphite, so any other fragments can jam the face, and delay that by over 100 K.", "rev-vdW-DF2": 0.0, "r²SCAN+rVV10": 0.0, "optB88-vdW": 0.0, "RPBE": 0.0}, {"member": "AlH(CH3)2", "note": "Any metal from the precursor by itself grows at this compound face's rates, though it would soon cover the face, so such growth may be false. As the precursor lands, a ligand already lets go of much of its hold on the metal, so its binding includes that, and its first barriers aren't those of the whole molecule. Whether a search finds such a form is partly chance, and can make similar precursors' binding differ by over 2 eV. The precursor's carbon has no sink in the model's main runs, so any that stays shuts the face, and limits the growth by assumption. A lack of deposition by the precursor alone, or a window's upper end, is therefore no sign that it's stable. In the other limit, if its carbon can also become graphite with no barrier, which may be too easy, the precursor alone first goes on depositing at 100 °C in rev-vdW-DF2. Only bare C atoms and chains become graphite, so any other fragments can jam the face, and delay that by over 100 K.", "rev-vdW-DF2": 0.0, "r²SCAN+rVV10": 0.0, "optB88-vdW": 0.0, "RPBE": 0.0}, {"member": "AlH3(N(CH3)3)", "note": "Any metal from the precursor by itself grows at this compound face's rates, though it would soon cover the face, so such growth may be false. As the precursor lands, a ligand already lets go of much of its hold on the metal, so its binding includes that, and its first barriers aren't those of the whole molecule. Whether a search finds such a form is partly chance, and can make similar precursors' binding differ by over 2 eV. The precursor's carbon has no sink in the model's main runs, so any that stays shuts the face, and limits the growth by assumption. A lack of deposition by the precursor alone, or a window's upper end, is therefore no sign that it's stable. In the other limit, if its carbon can also become graphite with no barrier, which may be too easy, the precursor alone first goes on depositing at 100 °C in rev-vdW-DF2. Only bare C atoms and chains become graphite, so any other fragments can jam the face, and delay that by over 100 K.", "rev-vdW-DF2": 0.0, "r²SCAN+rVV10": 0.0, "optB88-vdW": 0.0, "RPBE": 0.0}, {"member": "AlI3 and then H2", "note": "Any metal from the precursor by itself grows at this compound face's rates, though it would soon cover the face, so such growth may be false. As the precursor lands, a ligand already lets go of much of its hold on the metal, so its binding includes that, and its first barriers aren't those of the whole molecule. Whether a search finds such a form is partly chance, and can make similar precursors' binding differ by over 2 eV. The precursor's carbon has no sink in the model's main runs, so any that stays shuts the face, and limits the growth by assumption. A lack of deposition by the precursor alone, or a window's upper end, is therefore no sign that it's stable. In the other limit, if its carbon can also become graphite with no barrier, which may be too easy, the precursor alone first goes on depositing at 100 °C in rev-vdW-DF2. Only bare C atoms and chains become graphite, so any other fragments can jam the face, and delay that by over 100 K.", "rev-vdW-DF2": 0.0, "r²SCAN+rVV10": 0.0, "optB88-vdW": 0.0, "RPBE": 0.0}], "agreement": {"margin": 25.0, "all methods but RPBE": {"on_each_member's_sign": {"agree": 0, "disagree": 0, "too_close_to_tell": 10}, "on_each_pair's_order": {"agree": 0, "disagree": 0, "too_close_to_tell": 45}}, "all methods": {"on_each_member's_sign": {"agree": 0, "disagree": 0, "too_close_to_tell": 10}, "on_each_pair's_order": {"agree": 0, "disagree": 0, "too_close_to_tell": 45}}, "r²SCAN+rVV10 against rev-vdW-DF2": {"on_each_member's_sign": {"agree": 0, "disagree": 0, "too_close_to_tell": 10}, "on_each_pair's_order": {"agree": 0, "disagree": 0, "too_close_to_tell": 45}, "mean_difference": 0.0, "mean_absolute_difference_as_percent_of_the_mean_size": null, "mean_absolute_difference_in_changes_between_members_as_percent_of_their_mean_size": null}, "optB88-vdW against rev-vdW-DF2": {"on_each_member's_sign": {"agree": 0, "disagree": 0, "too_close_to_tell": 10}, "on_each_pair's_order": {"agree": 0, "disagree": 0, "too_close_to_tell": 45}, "mean_difference": 0.0, "mean_absolute_difference_as_percent_of_the_mean_size": null, "mean_absolute_difference_in_changes_between_members_as_percent_of_their_mean_size": null}, "RPBE against rev-vdW-DF2": {"on_each_member's_sign": {"agree": 0, "disagree": 0, "too_close_to_tell": 10}, "on_each_pair's_order": {"agree": 0, "disagree": 0, "too_close_to_tell": 45}, "mean_difference": 0.0, "mean_absolute_difference_as_percent_of_the_mean_size": null, "mean_absolute_difference_in_changes_between_members_as_percent_of_their_mean_size": null}}}]}